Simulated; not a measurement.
{"material": "F-43m TiPtGe(110) on R-3m RbErO₂(10-14)", "family": "junctions of semiconductors and insulators", "design": {"substrate": "RbErO2", "film": "TiPtGe", "fit": 1}, "method": "One abrupt interface between two stoichiometric slabs in vacuum, at 0 K, with the film strained to the substrate. Indices are on the axes of each space group's standard setting. Each crystal was relaxed beforehand in r²SCAN+rVV10 in VASP. The learned potential PET-MAD ranked its faces and endings, and with D3 chose the arrangement, and but for magnetic metals and some other magnets set the film's thinning and inner displacements and each slab's far face, which DFT holds as they are. r²SCAN+rVV10 in our DFT code (PAW, 480 eV, dipole correction) relaxed up to 6 Å on each side of the interface, and the same atoms of each slab alone, for up to three pairs of endings. The values are those of the pair with the highest work of separation less the cost of its two cuts, which is the potential's less what the bare slabs gain in DFT. Band edges are those of the unstrained bulk crystals in HSE06, plus any spin–orbit shift from r²SCAN in VASP, lined up by the atoms' potentials in each slab's middle, and followed to the interface along any field there.", "check_against_measurements": {"summary": "The valence offsets were compared with published measurements on 103 pairs, whatever face was measured, and the conduction offsets on 40, many of them derived from measured gaps. They were 0.91 and 0.93 eV off (root mean square). Half of the valence offsets were within 0.38 eV, but 19 missed by over 1 eV, and the worst by 3.9 eV. Sorted afterwards, those with a face that is said to be made neutral by a partly filled plane, or with a warning of a field, did no better than predicting no change, and those with a gap of over 6 eV were about 1.2 eV off. The work and the dipole are unchecked. About a fifth of the library was added after this comparison: most of its magnets, ordered alloys and semimetals, every crystal of over 24 atoms, and those with Pr, Nd or a noble gas.", "properties": {"valence offset": {"bar": "missed, with a mean error in a change of 0.92 eV, against a bar of 0.35 and 1.76 for predicting no change", "least_change_taken_as_resolved": "0.95 eV"}, "conduction offset": {"bar": "missed, with a mean error in a change of 0.70 eV, against a bar of 0.35 and 1.42 for predicting no change", "least_change_taken_as_resolved": "0.95 eV"}}}, "known_limit": "Where our DFT code holds a lanthanide's 4f shell in the core, it uses pslibrary's PAW files with an added f projector. That projector was set by agreement with VASP, so a repeat in VASP isn't wholly independent. Our DFT code often warns that a k-mesh, which is shifted off Γ, lacks the crystal's symmetry. For 107 bulk crystals with that warning, the HSE06 gaps were within 0.1 eV of VASP's. Its effect on the slabs is untested.", "warnings": ["The 4f electrons of Er are held in the core, as for a trivalent atom, by pslibrary's PAW files with an added f projector that was set by agreement with VASP.", "Nothing tests how far the two crystals would react in time, or whether this interface could be grown. Other faces, endings or oxygen contents can give very different values."], "caution": "Some of these results are doubtful; see the notes after them.", "substrate": {"formula": "RbErO2", "space_group": "R-3m", "lattice_lengths_A": [3.425, 3.425, 19.4], "face": "(10-14)", "cells_in_the_ending": 1, "outer_planes_before_relaxing": "RbErO, O at 0.5 Å, RbErO at 2.7 Å", "on_the_relaxed_bare_face": "each element's outermost atom lies at a depth of 0.0 Å for Rb, 0.3 Å for O and 0.5 Å for Er", "hse06_gap_eV": 5.09, "r2scan_rvv10_gap_without_spin_orbit_coupling_eV": 4.09, "spin_orbit_coupling_included": true, "bare_ionisation_energy_eV": 4.72, "bare_electron_affinity_eV": -0.37}, "film": {"formula": "TiPtGe", "space_group": "F-43m", "lattice_lengths_A": [5.937, 5.937, 5.937], "face": "(110)", "cells_in_the_ending": 1, "outer_planes_before_relaxing": "TiPtGe, TiPtGe at 2.1 Å", "on_the_relaxed_bare_face": "each element's outermost atom lies at a depth of 0.0 Å for Ti, 0.0 Å for Ge and 0.1 Å for Pt", "note": "The lattice lengths are the unstrained crystal's, and the bare levels the strained film's.", "hse06_gap_eV": 1.5, "r2scan_rvv10_gap_without_spin_orbit_coupling_eV": 1.1, "spin_orbit_coupling_included": true, "bare_ionisation_energy_eV": 4.8, "bare_electron_affinity_eV": 3.3}, "fit": "3 cells of TiPtGe(110) on 3 of RbErO₂(10-14), with [1-1-2] along [20-2-1], in 77.9 Å² and 195 atoms; the film is strained by +4.2% and −0.1% in the plane and −1.9% along its normal", "values": {"valence_offset_eV": 3.21, "conduction_offset_eV": -0.38, "work_of_separation_J_per_m2": 1.3, "shortest_distance_across_A": 1.87, "interface_dipole_eV": 3.29, "alignment": "straddling (type I), with the lower conduction edge in TiPtGe and the higher valence edge in TiPtGe"}, "standard_errors": {}, "definitions": {"valence_offset_eV": "The film's valence edge less the substrate's.", "conduction_offset_eV": "The film's conduction edge less the substrate's.", "work_of_separation_J_per_m2": "The energy to part the interface into two relaxed slabs, with the film still strained.", "shortest_distance_across_A": "The shortest distance between an atom of the substrate and one of the film.", "interface_dipole_eV": "How far joining raises the film's levels against the substrate's, from where a common vacuum level puts them."}, "search": ["the learned potential PET-MAD, with D3's dispersion, relaxed 32 placings, and has a work of separation of 1.40 J/m² for this one", "RbErO₂ ends, before relaxing and in one cell of its face, in RbErO, O at 0.5 Å, RbErO at 2.7 Å", "TiPtGe ends, before relaxing and in one cell of its face, in TiPtGe, TiPtGe at 2.1 Å", "the potential has no spin, and was given Y in place of Er"], "other_endings": [], "bonding": "shortest distance across 1.87 Å (Ti–O, the film's atom first); contacts within 1.17 times their covalent radii and 0.7 Å of both atoms' shortest: Ti–O 2.6 per nm² at 1.87–1.89 Å, Ge–Er 2.6 per nm² at 3.13–3.24 Å, Ge–Rb 2.6 per nm² at 3.18–3.43 Å, Pt–Rb 2.6 per nm² at 3.28–3.79 Å, Pt–Er 2.6 per nm² at 3.38–3.43 Å, Ti–Rb 2.6 per nm² at 3.44–3.56 Å", "structure": {"cell_A": [[0.0, 7.58, 0.0], [-10.274, 0.0, 0.0], [0.0, 0.0, 56.0]], "symbols": "O Rb Er O O Rb Er O O Rb Er O O Rb Er O O Rb Er O O Rb Er O O Rb Er O O Rb Er O O Rb Er O O Rb Er O O Rb Er O O Rb Er O O Rb Er O O Rb Er O O Rb Er O O Rb Er O O Rb Er O O Rb Er O O Rb Er O O Rb Er O O Rb Er O O Rb Er O O Rb Er O O Rb Er O Ti Pt Ge Ti Pt Ge Ti Pt Ge Ti Pt Ge Ti Pt Ge Ti Pt Ge Ti Pt Ge Ti Pt Ge Ti Pt Ge Ti Pt Ge Ti Pt Ge Ti Pt Ge Ti Pt Ge Ti Pt Ge Ti Pt Ge Ti Pt Ge Ti Pt Ge Ti Pt Ge Ti Pt Ge Ti Pt Ge Ti Pt Ge Ti Pt Ge Ti Pt Ge Ti Pt Ge Ti Pt Ge Ti Pt Ge Ti Pt Ge Ti Pt Ge Ti Pt Ge Ti Pt Ge Ti Pt Ge Ti Pt Ge Ti Pt Ge", "substrate_atoms": 96, "positions_from_the_learned_potential_A": [[-6.85, 6.59, 7.4], [-5.13, 4.24, 7.1], [-5.14, 0.4, 7.67], [-3.43, 1.97, 7.78], [-5.14, 0.58, 9.86], [-6.85, 5.8, 10.06], [-6.85, 2.12, 10.06], [-5.14, 3.58, 10.35], [-6.85, 2.15, 12.41], [-5.14, 7.42, 12.67], [-5.14, 3.63, 12.67], [-3.42, 5.11, 12.92], [-5.14, 3.7, 14.94], [-6.85, 1.39, 15.2], [-6.85, 5.18, 15.2], [-5.14, 6.66, 15.45], [-6.85, 5.25, 17.47], [-5.14, 2.94, 17.73], [-5.14, 6.73, 17.73], [-3.42, 0.63, 17.98], [-5.14, 6.8, 20.0], [-6.85, 4.49, 20.26], [-6.85, 0.7, 20.26], [-5.14, 2.18, 20.51], [-6.89, 0.78, 22.6], [-5.11, 6.08, 22.9], [-5.14, 2.24, 22.88], [-3.4, 3.76, 23.17], [-5.2, 2.37, 25.11], [-6.71, 0.13, 25.56], [-6.8, 4.04, 25.5], [-5.0, 5.32, 25.48], [-3.43, 6.59, 7.4], [-1.7, 4.24, 7.1], [-1.71, 0.4, 7.67], [-0.0, 1.97, 7.78], [-1.71, 0.58, 9.86], [-3.42, 5.8, 10.06], [-3.43, 2.12, 10.06], [-1.71, 3.58, 10.35], [-3.42, 2.15, 12.41], [-1.71, 7.42, 12.67], [-1.71, 3.63, 12.67], [-0.0, 5.11, 12.92], [-1.71, 3.7, 14.94], [-3.42, 1.39, 15.2], [-3.42, 5.18, 15.2], [-1.71, 6.66, 15.45], [-3.42, 5.25, 17.47], [-1.71, 2.94, 17.73], [-1.71, 6.73, 17.73], [-0.0, 0.63, 17.98], [-1.71, 6.8, 20.0], [-3.42, 4.49, 20.26], [-3.42, 0.7, 20.26], [-1.71, 2.18, 20.51], [-3.42, 0.75, 22.59], [-1.71, 6.1, 22.97], [-1.72, 2.24, 22.88], [-10.23, 3.7, 23.25], [-1.68, 2.36, 25.08], [-3.18, 0.04, 25.96], [-3.51, 3.66, 25.48], [-1.66, 5.11, 26.44], [-0.0, 6.59, 7.4], [-8.55, 4.24, 7.1], [-8.56, 0.4, 7.67], [-6.85, 1.97, 7.78], [-8.56, 0.58, 9.86], [-10.27, 5.8, 10.06], [-0.0, 2.12, 10.06], [-8.56, 3.58, 10.35], [-10.27, 2.15, 12.41], [-8.56, 7.42, 12.67], [-8.56, 3.63, 12.67], [-6.85, 5.11, 12.92], [-8.56, 3.7, 14.94], [-10.27, 1.39, 15.2], [-10.27, 5.18, 15.2], [-8.56, 6.66, 15.45], [-10.27, 5.25, 17.47], [-8.56, 2.94, 17.73], [-8.56, 6.73, 17.73], [-6.85, 0.63, 17.98], [-8.56, 6.8, 20.0], [-10.27, 4.49, 20.26], [-10.27, 0.7, 20.26], [-8.56, 2.18, 20.51], [-10.23, 0.76, 22.6], [-8.54, 6.03, 22.81], [-8.56, 2.28, 22.68], [-6.91, 3.71, 23.2], [-8.52, 2.51, 26.31], [-10.1, 0.03, 25.57], [-10.26, 3.8, 25.55], [-8.63, 5.23, 25.31], [-1.99, 4.79, 48.86], [-1.1, 2.36, 48.8], [-0.19, 7.54, 48.9], [-1.96, 1.05, 46.9], [-1.1, 6.14, 46.9], [-3.65, 6.21, 46.86], [-1.94, 4.87, 44.84], [-1.09, 2.37, 44.85], [-0.24, 7.44, 44.84], [-1.94, 1.07, 42.79], [-1.09, 6.15, 42.79], [-3.66, 6.17, 42.79], [-1.94, 4.86, 40.73], [-1.09, 2.36, 40.73], [-0.24, 7.44, 40.73], [-1.94, 1.07, 38.68], [-1.09, 6.15, 38.68], [-3.66, 6.17, 38.68], [-1.94, 4.86, 36.62], [-1.09, 2.36, 36.62], [-0.24, 7.44, 36.62], [-1.94, 1.07, 34.56], [-1.09, 6.15, 34.56], [-3.66, 6.17, 34.56], [-1.93, 4.87, 32.48], [-1.08, 2.37, 32.49], [-0.25, 7.44, 32.5], [-1.98, 1.09, 30.46], [-1.11, 6.11, 30.4], [-3.63, 6.14, 30.44], [-1.97, 4.74, 28.24], [-1.09, 2.4, 28.46], [-0.11, 0.1, 28.75], [-5.41, 7.32, 48.86], [-4.52, 4.89, 48.8], [-3.62, 2.49, 48.9], [-5.38, 3.58, 46.9], [-4.53, 1.09, 46.9], [-7.08, 1.15, 46.86], [-5.36, 7.4, 44.84], [-4.51, 4.89, 44.85], [-3.66, 2.39, 44.84], [-5.37, 3.6, 42.79], [-4.51, 1.09, 42.79], [-7.09, 1.12, 42.79], [-5.37, 7.39, 40.73], [-4.51, 4.88, 40.73], [-3.66, 2.38, 40.73], [-5.37, 3.6, 38.68], [-4.51, 1.09, 38.68], [-7.09, 1.12, 38.68], [-5.37, 7.39, 36.62], [-4.51, 4.88, 36.62], [-3.66, 2.38, 36.62], [-5.37, 3.6, 34.56], [-4.51, 1.09, 34.56], [-7.09, 1.12, 34.56], [-5.37, 7.38, 32.53], [-4.51, 4.9, 32.49], [-3.65, 2.42, 32.54], [-5.33, 3.62, 30.42], [-4.52, 1.11, 30.55], [-7.09, 1.23, 30.54], [-5.44, 7.29, 28.71], [-4.56, 4.83, 28.42], [-3.71, 2.32, 28.4], [-8.84, 2.26, 48.86], [-7.95, 7.42, 48.8], [-7.04, 5.02, 48.9], [-8.81, 6.11, 46.9], [-7.95, 3.62, 46.9], [-0.23, 3.68, 46.86], [-8.79, 2.34, 44.84], [-7.94, 7.42, 44.85], [-7.09, 4.92, 44.84], [-8.79, 6.13, 42.79], [-7.94, 3.62, 42.79], [-0.24, 3.65, 42.79], [-8.79, 2.34, 40.73], [-7.94, 7.41, 40.73], [-7.09, 4.91, 40.73], [-8.79, 6.13, 38.68], [-7.94, 3.62, 38.68], [-0.24, 3.65, 38.68], [-8.79, 2.34, 36.62], [-7.94, 7.41, 36.62], [-7.09, 4.91, 36.62], [-8.79, 6.13, 34.56], [-7.94, 3.62, 34.56], [-0.24, 3.65, 34.56], [-8.79, 2.35, 32.51], [-7.95, 7.41, 32.51], [-7.08, 4.9, 32.52], [-8.79, 6.09, 30.48], [-7.93, 3.62, 30.46], [-0.2, 3.64, 30.43], [-8.74, 2.32, 28.16], [-7.92, 7.47, 28.62], [-7.12, 5.0, 28.48]], "relaxed_positions_A": [[-6.85, 6.59, 7.4], [-5.13, 4.24, 7.1], [-5.14, 0.4, 7.67], [-3.43, 1.97, 7.78], [-5.14, 0.58, 9.86], [-6.85, 5.8, 10.06], [-6.85, 2.12, 10.06], [-5.14, 3.58, 10.35], [-6.85, 2.15, 12.41], [-5.14, 7.42, 12.67], [-5.14, 3.63, 12.67], [-3.42, 5.11, 12.92], [-5.14, 3.7, 14.94], [-6.85, 1.39, 15.2], [-6.85, 5.18, 15.2], [-5.14, 6.66, 15.45], [-6.85, 5.25, 17.47], [-5.14, 2.94, 17.73], [-5.14, 6.73, 17.73], [-3.42, 0.63, 17.98], [-5.14, 6.8, 20.0], [-6.85, 4.49, 20.26], [-6.85, 0.7, 20.26], [-5.14, 2.18, 20.51], [-6.89, 0.78, 22.53], [-5.13, 6.06, 22.84], [-5.15, 2.23, 22.83], [-3.41, 3.72, 23.12], [-5.2, 2.35, 25.02], [-6.74, 0.1, 25.47], [-6.82, 3.99, 25.42], [-5.04, 5.24, 25.38], [-3.43, 6.59, 7.4], [-1.7, 4.24, 7.1], [-1.71, 0.4, 7.67], [-0.0, 1.97, 7.78], [-1.71, 0.58, 9.86], [-3.42, 5.8, 10.06], [-3.43, 2.12, 10.06], [-1.71, 3.58, 10.35], [-3.42, 2.15, 12.41], [-1.71, 7.42, 12.67], [-1.71, 3.63, 12.67], [0.0, 5.11, 12.92], [-1.71, 3.7, 14.94], [-3.42, 1.39, 15.2], [-3.42, 5.18, 15.2], [-1.71, 6.66, 15.45], [-3.42, 5.25, 17.47], [-1.71, 2.94, 17.73], [-1.71, 6.73, 17.73], [0.0, 0.63, 17.98], [-1.71, 6.8, 20.0], [-3.42, 4.49, 20.26], [-3.42, 0.7, 20.26], [-1.71, 2.18, 20.51], [-3.43, 0.75, 22.53], [-1.72, 6.09, 22.92], [-1.72, 2.23, 22.85], [-10.23, 3.65, 23.17], [-1.69, 2.34, 25.01], [-3.2, 0.01, 25.82], [-3.53, 3.64, 25.39], [-1.66, 5.05, 26.31], [-0.0, 6.59, 7.4], [-8.55, 4.24, 7.1], [-8.56, 0.4, 7.67], [-6.85, 1.97, 7.78], [-8.56, 0.58, 9.86], [-10.27, 5.8, 10.06], [-0.0, 2.12, 10.06], [-8.56, 3.58, 10.35], [-10.27, 2.15, 12.41], [-8.56, 7.42, 12.67], [-8.56, 3.63, 12.67], [-6.85, 5.11, 12.92], [-8.56, 3.7, 14.94], [-10.27, 1.39, 15.2], [-10.27, 5.18, 15.2], [-8.56, 6.66, 15.45], [-10.27, 5.25, 17.47], [-8.56, 2.94, 17.73], [-8.56, 6.73, 17.73], [-6.85, 0.63, 17.98], [-8.56, 6.8, 20.0], [-10.27, 4.49, 20.26], [-10.27, 0.7, 20.26], [-8.56, 2.18, 20.51], [-10.24, 0.76, 22.53], [-8.55, 6.01, 22.76], [-8.56, 2.25, 22.65], [-6.92, 3.66, 23.12], [-8.55, 2.47, 26.18], [-10.12, -0.0, 25.48], [-10.26, 3.77, 25.46], [-8.64, 5.18, 25.21], [-1.98, 4.78, 48.81], [-1.09, 2.35, 48.75], [-0.19, 7.53, 48.85], [-1.95, 1.04, 46.85], [-1.1, 6.13, 46.85], [-3.65, 6.2, 46.81], [-1.93, 4.86, 44.79], [-1.08, 2.35, 44.8], [-0.23, 7.43, 44.79], [-1.94, 1.06, 42.74], [-1.08, 6.13, 42.74], [-3.66, 6.16, 42.74], [-1.94, 4.85, 40.69], [-1.08, 2.34, 40.69], [-0.23, 7.43, 40.69], [-1.94, 1.06, 38.63], [-1.08, 6.13, 38.63], [-3.66, 6.16, 38.63], [-1.94, 4.85, 36.57], [-1.08, 2.34, 36.57], [-0.23, 7.43, 36.57], [-1.94, 1.06, 34.51], [-1.08, 6.13, 34.51], [-3.66, 6.16, 34.51], [-1.92, 4.84, 32.42], [-1.08, 2.36, 32.45], [-0.24, 7.43, 32.44], [-1.97, 1.05, 30.4], [-1.09, 6.11, 30.35], [-3.61, 6.14, 30.39], [-1.93, 4.77, 28.14], [-1.05, 2.41, 28.42], [-0.08, 0.1, 28.65], [-5.41, 7.31, 48.81], [-4.51, 4.88, 48.75], [-3.61, 2.48, 48.85], [-5.38, 3.57, 46.85], [-4.52, 1.08, 46.85], [-7.07, 1.14, 46.81], [-5.36, 7.38, 44.79], [-4.51, 4.88, 44.8], [-3.66, 2.38, 44.79], [-5.36, 3.59, 42.74], [-4.51, 1.08, 42.74], [-7.08, 1.11, 42.74], [-5.36, 7.38, 40.69], [-4.51, 4.87, 40.69], [-3.66, 2.37, 40.69], [-5.36, 3.59, 38.63], [-4.51, 1.08, 38.63], [-7.08, 1.11, 38.63], [-5.36, 7.38, 36.57], [-4.51, 4.87, 36.57], [-3.66, 2.37, 36.57], [-5.36, 3.59, 34.51], [-4.51, 1.08, 34.51], [-7.08, 1.11, 34.51], [-5.37, 7.35, 32.47], [-4.5, 4.88, 32.45], [-3.65, 2.41, 32.48], [-5.34, 3.57, 30.38], [-4.52, 1.07, 30.48], [-7.09, 1.2, 30.46], [-5.39, 7.31, 28.61], [-4.49, 4.85, 28.4], [-3.71, 2.29, 28.32], [-8.83, 2.25, 48.81], [-7.94, 7.4, 48.75], [-7.04, 5.0, 48.85], [-8.8, 6.09, 46.85], [-7.95, 3.61, 46.85], [-0.22, 3.67, 46.81], [-8.78, 2.33, 44.79], [-7.93, 7.41, 44.8], [-7.08, 4.91, 44.79], [-8.78, 6.11, 42.74], [-7.93, 3.61, 42.74], [-0.23, 3.64, 42.74], [-8.78, 2.32, 40.69], [-7.93, 7.4, 40.69], [-7.08, 4.9, 40.69], [-8.78, 6.11, 38.63], [-7.93, 3.61, 38.63], [-0.23, 3.64, 38.63], [-8.78, 2.32, 36.57], [-7.93, 7.4, 36.57], [-7.08, 4.9, 36.57], [-8.78, 6.11, 34.51], [-7.93, 3.61, 34.51], [-0.23, 3.64, 34.51], [-8.78, 2.32, 32.44], [-7.94, 7.39, 32.47], [-7.08, 4.9, 32.46], [-8.79, 6.05, 30.41], [-7.92, 3.61, 30.4], [-0.2, 3.67, 30.37], [-8.7, 2.34, 28.06], [-7.89, 7.47, 28.54], [-7.08, 4.97, 28.38]], "largest_force_eV_per_A": 0.05}, "notes_on_the_results": {"warnings": ["Alone, the slab of TiPtGe has states deep in its gap, as a face that isn't fully reconstructed does. Its bare levels, the dipole and the work may therefore be far from a real surface's, and so may the line-up where the crystals hardly bond."]}, "run_times": ["structure search with the learned potential PET-MAD and D3 (195 atoms): 212 s on 16 vCPUs (AMD EPYC).", "r²SCAN+rVV10 potentials and edges of a bulk crystal in our DFT code, 2 runs (3 to 4 atoms): 5 s each on 16 vCPUs (AMD EPYC).", "HSE06 band edges of a bulk crystal in our DFT code (4 atoms): 30 s on 16 vCPUs (Intel Xeon).", "HSE06 band edges of a bulk crystal in our DFT code (3 atoms): 8 s on 16 vCPUs (AMD EPYC).", "r²SCAN+rVV10 relaxation of a slab in our DFT code, 3 runs (96 to 195 atoms): 113 to 2,755 s each on 16 vCPUs (Intel Xeon).", "r²SCAN+rVV10 single point of a slab in our DFT code, 3 runs (96 to 195 atoms): 73 to 1,303 s each on 16 vCPUs (Intel Xeon)."]}